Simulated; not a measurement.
{"property": "segregation of a dopant, solute or vacancy to a planar fault", "host": "Si", "host_structure": "diamond-cubic", "fault": "intrinsic stacking fault on (1 1 1)", "guest": "In on a site of Si, at a charge of −1", "series": ["Guests on sites of Si at the intrinsic stacking fault on (1 1 1) in diamond-cubic Si"], "definition": "A segregation energy is that of the cell with the guest at a site, less that with it at the reference, 12.2 Å from the fault's middle. A negative one means that the fault binds the guest. The cell has a uniform background of opposite charge, and no free carriers. The record is for this charge alone, which needn't be the stable one.", "method": "r²SCAN in VASP 6.6.1, with plane waves and PAW, in a fixed periodic cell of 192 sites, in which the faults lie 25 Å apart and the guest 13.3 Å from its images. The learned potential PET-MAD, which knows no charge, relaxed 24 starts, with the guest or its neighbours pushed off each site. r²SCAN relaxed every atom, from each ideal site, shaken and without symmetry. It took the PAW files Si and In_d, and our own optimiser moved the atoms. Any Bader charges are critic2's, on VASP's grid, and any moments are within the PAW spheres. The plane waves had a cutoff of 350 eV, with Gaussian smearing of 0.01 eV, and energies are taken to zero width. The k-mesh was 2×2×1, shifted off Γ. Each final structure was run with and without spin, unless it had closed shells and a gap of over 0.4 eV, and the lower state kept. HSE06 and PBEsol repeated the main sites as single points on r²SCAN's structures, at 350 and 350 eV. The structures were scaled by 0.999 for PBEsol, which brings the pure host to that functional's own volume. HSE06 began from r²SCAN's spin, at the one k-point (¼, ¼, ¼) and with a coarser grid for the orbitals, and its energies add r²SCAN's change from those to its own mesh and grid. There is no spin–orbit coupling, and no vibration or temperature. Neighbours are listed out to 2.87 Å, or to 1.22 times the nearest one's distance if that is more. The clean fault's and the perfect crystal's values are from smaller cells, with their own meshes and cutoffs. VASP's warning BRMIX is harmless where it comes from starting a charged cell with neutral atoms' densities.", "known_errors": "No segregation energy has been checked against a measurement. Wider or longer cells moved ten guests' energies by 0.003 eV (3%) on average, and at most by 0.019. A search with about three times the starts, and harder shakes, changed one of 32 cases drawn at random by over 0.01 eV: an interstitial H, by 0.08. None of those guests had a lone pair. Any checks and tests that are quoted were made in another program, our DFT code, on like cells. On 33 cases in semiconductors, the two programs' segregation energies differed on average by 0.005 eV (2%) in r²SCAN and 0.004 (2%) in HSE06, and at most by 0.04 of 1.5 eV.", "segregation_energy_on_the_site_nearest_the_fault's_middle_eV": {"r2SCAN": -0.11, "HSE06": -0.106, "PBEsol": -0.1}, "agreement": "The methods agree on the sign. They span 0.01, or 9% of their mean size.", "sites": [{"height_ang": -0.4, "segregation_energy_eV": {"r2SCAN": -0.11, "HSE06": -0.106, "PBEsol": -0.1}, "r2SCAN": {"without_the_guest": {"stacking": "hexagonal", "neighbours_ang": "3 Si at 2.358, 1 Si at 2.372"}, "neighbours_ang": "4 Si at 2.524", "move_off_the_site_ang": 0.02, "bader_charge_e": 0.2, "gap_on_a_mesh_that_misses_the_band_edges_eV": 0.76}}, {"height_ang": -2.77, "segregation_energy_eV": {"r2SCAN": -0.071, "HSE06": -0.07, "PBEsol": -0.067}, "r2SCAN": {"without_the_guest": {"stacking": "hexagonal", "neighbours_ang": "3 Si at 2.357, 1 Si at 2.372"}, "neighbours_ang": "3 Si at 2.513, 1 Si at 2.526", "move_off_the_site_ang": 0.0, "bader_charge_e": 0.2, "gap_on_a_mesh_that_misses_the_band_edges_eV": 0.79}}, {"height_ang": -3.56, "segregation_energy_eV": {"r2SCAN": -0.031}, "r2SCAN": {"without_the_guest": {"stacking": "cubic", "neighbours_ang": "4 Si at 2.356"}, "neighbours_ang": "1 Si at 2.513, 3 Si at 2.519", "move_off_the_site_ang": 0.01, "bader_charge_e": 0.2, "gap_on_a_mesh_that_misses_the_band_edges_eV": 0.78}}, {"height_ang": -5.91, "segregation_energy_eV": {"r2SCAN": 0.004}, "r2SCAN": {"without_the_guest": {"stacking": "cubic", "neighbours_ang": "4 Si at 2.355"}, "neighbours_ang": "4 Si at 2.510", "move_off_the_site_ang": 0.02, "bader_charge_e": 0.2, "gap_on_a_mesh_that_misses_the_band_edges_eV": 0.84}}, {"height_ang": -9.84, "segregation_energy_eV": {"r2SCAN": -0.001}, "r2SCAN": {"without_the_guest": {"stacking": "cubic", "neighbours_ang": "4 Si at 2.355"}, "neighbours_ang": "4 Si at 2.512", "move_off_the_site_ang": 0.0, "bader_charge_e": 0.2, "gap_on_a_mesh_that_misses_the_band_edges_eV": 0.85}}, {"height_ang": -12.19, "role": "the reference", "stands_at_eV": 0.0, "r2SCAN": {"without_the_guest": {"stacking": "cubic", "neighbours_ang": "4 Si at 2.355"}, "neighbours_ang": "3 Si at 2.511, 1 Si at 2.516", "move_off_the_site_ang": 0.0, "bader_charge_e": 0.2, "gap_on_a_mesh_that_misses_the_band_edges_eV": 0.86}}], "clean_fault_r2SCAN": {"energy_mJ_per_m2": 55.2, "expansion_along_the_normal_ang": 0.042, "volume_for_each_site_ang3": 20.16}, "perfect_crystal_r2SCAN": {"space_group": "Fd-3m (227)", "unstrained_cell_to_which_the_indices_refer": {"a_ang": 5.44, "b_ang": 5.44, "c_ang": 5.44, "alpha": 90.0, "beta": 90.0, "gamma": 90.0}, "bulk_modulus_at_fixed_shape_and_sites_GPa": 98, "unstrained_gap_on_its_own_denser_mesh_eV": 0.78}, "structures_r2SCAN": {"about": "The atoms are those nearest the guest, in Å from it, with z along the fault's normal.", "cell_ang": [[11.54, -6.663, 0.0], [0.0, 13.325, 0.0], [0.0, 0.0, 25.168]], "at_a_height_of_-0.4_ang": ["In 0.000 0.000 0.000", "Si 2.053 1.186 0.862", "Si 0.000 -2.371 0.862", "Si -2.053 1.186 0.862", "Si 0.001 0.000 -2.526", "Si 3.887 0.020 0.031", "Si -1.926 -3.375 0.031", "Si 1.928 -3.375 0.031", "Si -3.886 0.020 0.032", "Si -1.959 3.357 0.032", "Si 1.961 3.357 0.031", "Si 0.000 -2.231 -3.186", "Si -1.932 1.116 -3.186", "Si 1.933 1.116 -3.187", "Si 1.948 1.125 3.204", "Si 0.000 -2.249 3.204", "Si -1.948 1.126 3.204", "Si 0.000 0.001 3.942"], "at_the_reference": ["In 0.000 0.000 0.000", "Si 2.050 1.184 -0.837", "Si 0.000 -2.368 -0.837", "Si -2.050 1.184 -0.837", "Si 0.000 0.000 2.516", "Si 1.956 3.356 -0.012", "Si 3.884 0.016 -0.012", "Si -1.928 -3.372 -0.012", "Si 1.928 -3.372 -0.012", "Si -3.884 0.016 -0.011", "Si -1.956 3.356 -0.011", "Si -1.932 -1.115 3.182", "Si 1.932 -1.115 3.182", "Si 0.000 2.231 3.182", "Si 1.957 1.129 -3.163", "Si 0.000 -2.259 -3.163", "Si -1.956 1.129 -3.163"]}, "run_times": ["r²SCAN relaxation of the perfect crystal, in VASP (2 atoms): 40 s on 16 vCPUs (AMD EPYC).", "r²SCAN relaxation of a fault, with single points of it and of the perfect crystal, in VASP (16 atoms): 158 s on 32 vCPUs (AMD EPYC).", "a search of a guest's sites and forms on the learned potential PET-MAD (192 atoms): 98 s on 16 vCPUs (AMD EPYC).", "r²SCAN runs of the wide cell without a guest, in VASP, 2 runs (192 atoms): 508 to 1,831 s each on 32 vCPUs (AMD EPYC).", "r²SCAN relaxation and single point of a guest at one site, in VASP, 6 runs (192 atoms): 1,072 to 1,511 s each on 32 vCPUs (AMD EPYC, Intel Xeon).", "HSE06 single points on r²SCAN's structures, in VASP, 3 runs (192 atoms): 958 to 2,606 s each on 32 vCPUs (AMD EPYC).", "PBEsol search for the perfect crystal's volume, in VASP (2 atoms): 10 s on 16 vCPUs (Intel Xeon).", "PBEsol single points on r²SCAN's structures, in VASP, 3 runs (192 atoms): 181 to 281 s each on 32 vCPUs (AMD EPYC, Intel Xeon)."]}